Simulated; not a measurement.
{"formula": "RaSr2MgSi2O8", "space_group": "P-3m1", "property": "orbital make-up of the electronic states", "method": {"name": "r²SCAN, with Löwdin's projections of the states", "program": "our DFT code", "known_error": "In our tests on 61 crystals, our DFT code and VASP agreed within 0.05 eV on a centre and 1 point on a share nine times in ten, but another choice of orbitals often changes a share by 10 to 60% of itself, and typically moves a centre by 0.1 eV, or by 0.3 for an early metal's d and 0.7 for a metal's p."}, "notes": ["Our DFT code projects the states on free atoms' orbitals, made orthogonal by Löwdin's method, and our own script averages over energy, so counts and shares are approximate.", "A shell's centre is the mean energy of the middle 80% of its filled states, over all its element's atoms, and its marks are the means around their 10% and 90% points. Its count includes its share of the bonds, so a formally empty shell has one too.", "What a shell has below the lowest energy that is counted, as in the 2s bands of N, O and F, is left out, so its count can be short.", "Energies are from the valence-band top, and states are counted down to −12 eV. A shell may have gaps between its marks, so its centre is a mean and needn't be a level. Weight in a distant band can pull a mark far out, and the centre too.", "The shares of the highest filled and the lowest empty state are means over any states that are degenerate with them. Those within 0.3 eV can differ, since a flatter band nearby can outweigh that state.", "The empty d shells of Ra and Sr are projected on for the shares, and not for the counts.", "The d shells of Ra and Sr are wide enough to take in part of the neighbours' states, so their weight in the filled states can be too high.", "The values leave out spin–orbit coupling.", "The remaining notes are on the crystal's structure and ground state.", "Nearly all the compounds of Ra from which the hull is built are copies of like elements' compounds, so a missing competing phase is likelier than usual.", "The gap in r²SCAN is typically 20 to 30% too narrow, by our tests."], "caution": "Some of these results are doubtful; see the notes after them.", "structure": {"cell": {"a": 5.525, "c": 7.075}, "sites": [["Ra", "1a", 0, 0, 0], ["Sr", "2d", "1/3", "2/3", 0.3364], ["Mg", "1b", 0, 0, 0.5], ["Si", "2d", "1/3", "2/3", 0.7667], ["O", "2d", "1/3", "2/3", 0.9936], ["O", "6i", 0.176, 0.824, 0.6735]], "relaxed_in": "r²SCAN", "starting_structure": "a guess, made by putting other elements into another crystal's structure, with its cell estimated from like compounds, by learned potentials and a fit to DFT's volumes"}, "values": {"filled_shells": {"Si 3p": {"electrons_per_atom": 0.9, "centre_eV": -3.61, "lower_mark_eV": -4.8, "upper_mark_eV": -1.8}, "O 2p": {"electrons_per_atom": 5.3, "centre_eV": -2.12, "lower_mark_eV": -4.7, "upper_mark_eV": -0.5}}, "shares_within_0.3_eV_of_the_valence_band_top_percent": {"O 2p": 95, "Sr 4d": 1, "Ra 6d": 1, "the rest": 2}, "shares_within_0.3_eV_of_the_conduction_band_bottom_percent": {"Ra 6d": 8, "O 2p": 3, "Si 3p": 2, "Sr 4d": 1, "the rest": 87}, "shares_of_the_highest_filled_state_percent": {"O 2p": 96, "Sr 4d": 1, "the rest": 4}, "shares_of_the_lowest_empty_state_percent": {"Ra 6d": 7, "Si 3p": 1, "O 2p": 1, "the rest": 90}}, "ground_state": {"method": "r²SCAN", "program": "our DFT code", "energy_above_hull_meV_per_atom": 0, "magnetic_order": "none"}, "notes_on_the_results": {"notes": ["The rest of the states lies in shells that aren't named, such as most elements' outer s, or in no orbital, as between the atoms. At the conduction-band bottom it is so large that the named shells are a poor description. Most metals' empty p shells aren't projected on, so their neighbours' counts and shares take in part of that weight."]}, "run_times": {"this_property": ["Our DFT code, r²SCAN single point with density of states, 2 runs (14 atoms, 144 k-points, 1,152-point k-mesh for the density of states): 19 to 24 s each on 16 vCPUs (Intel Xeon).", "Of these, the runs added for the analysis of the shells (methods run: r²SCAN) used 5.1 vCPU-minutes.", "Of these, the runs added for the analysis of the band edges (methods run: r²SCAN) used 6.4 vCPU-minutes.", "A calculation may also rest on runs that weren't added for it."]}}